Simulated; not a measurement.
{"formula": "Ca6CoN5", "space_group": "P6_3/mcm", "property": "orbital make-up of the electronic states", "method": {"name": "r²SCAN, with Löwdin's projections of the states", "program": "our DFT code", "known_error": "In our tests on 61 crystals, our DFT code and VASP agreed within 0.05 eV on a centre and 1 point on a share nine times in ten, but another choice of orbitals often changes a share by 10 to 60% of itself, and typically moves a centre by 0.1 eV, or by 0.3 for an early metal's d and 0.7 for a metal's p."}, "notes": ["Our DFT code projects the states on free atoms' orbitals, made orthogonal by Löwdin's method, and our own script averages over energy, so counts and shares are approximate.", "A shell's centre is the mean energy of the middle 80% of its filled states, over all its element's atoms, and its marks are the means around their 10% and 90% points. Its count includes its share of the bonds, so a formally empty shell has one too.", "What a shell has below the lowest energy that is counted, as in the 2s bands of N, O and F, is left out, so its count can be short.", "Energies are from the valence-band top, and states are counted down to −12 eV. A shell may have gaps between its marks, so its centre is a mean and needn't be a level. Weight in a distant band can pull a mark far out, and the centre too.", "The shares of the highest filled and the lowest empty state are means over any states that are degenerate with them. Those within 0.3 eV can differ, since a flatter band nearby can outweigh that state.", "The rest of the states lies in shells that aren't named, such as most elements' outer s, or in no orbital, as between the atoms. Most metals' empty p shells aren't projected on, so their neighbours' counts and shares take in part of that weight.", "The empty d shell of Ca is projected on for the shares, and not for the counts.", "The d shell of Ca is wide enough to take in part of the neighbours' states, so its weight in the filled states can be too high.", "The remaining notes are on the crystal's structure and ground state.", "r²SCAN can choose the wrong magnetic order, or give one to a crystal that really has none."], "caution": "The crystal's structure or ground state is in some doubt; see the notes after the results.", "values": {"filled_shells": {"Co 3d": {"electrons_per_atom": 7.2, "centre_eV": -3.74, "lower_mark_eV": -5.3, "upper_mark_eV": -1.2}, "N 2p": {"electrons_per_atom": 4.7, "centre_eV": -1.93, "lower_mark_eV": -3.8, "upper_mark_eV": -0.8}}, "shares_within_0.3_eV_of_the_valence_band_top_percent": {"N 2p": 58, "Co 3d": 23, "Ca 3d": 14, "the rest": 5}, "shares_within_0.3_eV_of_the_conduction_band_bottom_percent": {"Co 3d": 60, "N 2p": 25, "Ca 3d": 11, "the rest": 3}, "shares_of_the_highest_filled_state_percent": {"N 2p": 61, "Co 3d": 24, "Ca 3d": 12, "the rest": 3}, "shares_of_the_lowest_empty_state_percent": {"Co 3d": 59, "N 2p": 24, "Ca 3d": 14, "the rest": 3}}, "structure": {"cell": {"a": 6.234, "c": 12.082}, "sites": [["Ca", "12k", 0.4003, 0, 0.1221], ["Co", "2a", 0, 0, 0.25], ["N", "4d", "1/3", "2/3", 0], ["N", "6g", 0.7085, 0, 0.25]], "relaxed_in": "r²SCAN", "starting_structure": "a guess, made by putting other elements into another crystal's structure, and relaxing or resizing it with learned potentials"}, "ground_state": {"method": "r²SCAN", "program": "our DFT code", "energy_above_hull_meV_per_atom": 0, "magnetic_order": "antiferromagnetic"}, "notes_on_the_results": {"notes": ["The remaining notes are on the crystal's structure and ground state.", "Without a U, the gap in r²SCAN of a compound with moments on an open d shell can be several times too narrow."]}, "run_times": {"this_property": ["Our DFT code, r²SCAN single point with density of states, 2 runs (48 atoms, 45 k-points, 270-point k-mesh for the density of states, spin-polarised): 3.2 to 3.5 min each on 16 vCPUs (AMD EPYC).", "Of these, the runs added for the analysis of the shells (methods run: r²SCAN) used 57 vCPU-minutes.", "Of these, the runs added for the analysis of the band edges (methods run: r²SCAN) used 52 vCPU-minutes.", "A calculation may also rest on runs that weren't added for it."]}}